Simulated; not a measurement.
{"series": "Ordered monolayers: R = phenyl; R–C≡CH → RCC* + ½ H₂", "what_changes": "the face", "about": "These values are gathered from the members' own records, and the series may have further members that aren't given here. A pair of members is compared in the methods that have both. The methods disagree on it if two put it in opposite orders, each by more than any stated margin, and it's otherwise too close to tell if one is within that margin. Signs are counted likewise. A percentage is null where the mean size is within the margin. Agreement between methods doesn't show that they're right.", "quantities": [{"quantity": "the energy of the equation, per molecule, in eV", "methods_and_checks": ["Plane-wave PAW DFT in VASP 6.6.1, at 0 K with no vibrations. rev-vdW-DF2 relaxed the structures, and r²SCAN+rVV10, optB88-vdW and BEEF-vdW are single points on those. Each member's value is that of its density nearest to close packing, of up to three, leaving out any so crowded that a sparser layer is over 0.1 eV lower per molecule and lower even per area, and if possible any with an unbound molecule. Its note gives that density, which also moves its values. These calculations missed our marks against measured monolayers, as their changes of work function are off by 69 to 87%, mostly too negative, and their energies are unchecked. A second, harder search of 55 random layers found a packing over 0.1 eV lower for 3 of them, by up to 0.3 eV (16%). It moved their changes of work function, which depend strongly on the packing, by about 0.14 eV (12%) on average, and by up to 1.6 eV."], "members": [{"member": "bare Ag(111)", "note": "At 4.63 molecules per nm².", "rev-vdW-DF2": -0.46, "r²SCAN+rVV10": -0.62, "optB88-vdW": -0.57, "BEEF-vdW": -0.05}, {"member": "bare Al(111)", "note": "At 4.15 molecules per nm². This slab is thin: in single points with six more planes, three layers bound 0.05 to 0.14 eV (3 to 4%) more weakly, and their changes of work function were up to 0.1 eV (8%) more negative.", "rev-vdW-DF2": -1.01, "r²SCAN+rVV10": -1.02, "optB88-vdW": -1.16, "BEEF-vdW": -0.7}, {"member": "bare Au(111)", "note": "At 4.58 molecules per nm².", "rev-vdW-DF2": -0.25, "r²SCAN+rVV10": -0.34, "optB88-vdW": -0.29, "BEEF-vdW": 0.29}, {"member": "bare Co(0001)", "note": "At 4.76 molecules per nm².", "rev-vdW-DF2": -2.38, "r²SCAN+rVV10": -2.28, "optB88-vdW": -2.34, "BEEF-vdW": -1.51}, {"member": "bare Cu(100)", "note": "At 4.51 molecules per nm².", "rev-vdW-DF2": -1.41, "r²SCAN+rVV10": -1.78, "optB88-vdW": -1.45, "BEEF-vdW": -0.78}, {"member": "bare Cu(111)", "note": "At 4.55 molecules per nm².", "rev-vdW-DF2": -1.05, "r²SCAN+rVV10": -1.33, "optB88-vdW": -1.15, "BEEF-vdW": -0.57}, {"member": "bare Ir(111)", "note": "At 4.49 molecules per nm². ", "rev-vdW-DF2": -1.97, "r²SCAN+rVV10": -2.26, "optB88-vdW": -1.92, "BEEF-vdW": -1.37}, {"member": "bare Mo(110)", "note": "At 4.77 molecules per nm².", "rev-vdW-DF2": -3.65, "r²SCAN+rVV10": -3.94, "optB88-vdW": -3.6, "BEEF-vdW": -3.04}, {"member": "bare Ni(111)", "note": "At 4.81 molecules per nm².", "rev-vdW-DF2": -2.14, "r²SCAN+rVV10": -2.29, "optB88-vdW": -2.12, "BEEF-vdW": -1.33}, {"member": "bare NiAl(110)", "note": "At 4.33 molecules per nm².", "rev-vdW-DF2": -1.48, "r²SCAN+rVV10": -1.71, "optB88-vdW": -1.48, "BEEF-vdW": -0.92}, {"member": "bare Pt(111)", "note": "At 4.28 molecules per nm².", "rev-vdW-DF2": -1.63, "r²SCAN+rVV10": -1.91, "optB88-vdW": -1.55, "BEEF-vdW": -0.94}, {"member": "bare Rh(111)", "note": "At 4.60 molecules per nm².", "rev-vdW-DF2": -2.24, "r²SCAN+rVV10": -2.51, "optB88-vdW": -2.19, "BEEF-vdW": -1.48}, {"member": "bare Ru(0001)", "note": "At 4.54 molecules per nm².", "rev-vdW-DF2": -2.76, "r²SCAN+rVV10": -3.0, "optB88-vdW": -2.67, "BEEF-vdW": -2.05}, {"member": "bare RuAl(110)", "note": "At 3.99 molecules per nm².", "rev-vdW-DF2": -2.58, "r²SCAN+rVV10": -2.76, "optB88-vdW": -2.55, "BEEF-vdW": -2.08}, {"member": "bare Ta(110)", "note": "At 4.35 molecules per nm².", "rev-vdW-DF2": -4.23, "r²SCAN+rVV10": -4.67, "optB88-vdW": -4.2, "BEEF-vdW": -3.76}, {"member": "bare TiN(100)", "note": "At 4.48 molecules per nm².", "rev-vdW-DF2": -0.66, "r²SCAN+rVV10": -0.87, "optB88-vdW": -0.91, "BEEF-vdW": -0.51}, {"member": "bare W(110)", "note": "At 4.72 molecules per nm².", "rev-vdW-DF2": -3.96, "r²SCAN+rVV10": -4.3, "optB88-vdW": -3.88, "BEEF-vdW": -3.41}], "agreement": {"margin": 0.1, "all methods": {"on_each_member's_sign": {"agree": 15, "disagree": 1, "too_close_to_tell": 1}, "on_each_pair's_order": {"agree": 124, "disagree": 2, "too_close_to_tell": 10}}, "r²SCAN+rVV10 against rev-vdW-DF2": {"on_each_member's_sign": {"agree": 17, "disagree": 0}, "on_each_pair's_order": {"agree": 129, "disagree": 1, "too_close_to_tell": 6}, "mean_difference": -0.219, "mean_absolute_difference_as_percent_of_the_mean_size": 11.6, "mean_absolute_difference_in_changes_between_members_as_percent_of_their_mean_size": 10.7}, "optB88-vdW against rev-vdW-DF2": {"on_each_member's_sign": {"agree": 17, "disagree": 0}, "on_each_pair's_order": {"agree": 131, "disagree": 0, "too_close_to_tell": 5}, "mean_difference": -0.01, "mean_absolute_difference_as_percent_of_the_mean_size": 3.6, "mean_absolute_difference_in_changes_between_members_as_percent_of_their_mean_size": 7.4}, "BEEF-vdW against rev-vdW-DF2": {"on_each_member's_sign": {"agree": 15, "disagree": 1, "too_close_to_tell": 1}, "on_each_pair's_order": {"agree": 127, "disagree": 0, "too_close_to_tell": 9}, "mean_difference": 0.568, "mean_absolute_difference_as_percent_of_the_mean_size": 28.5, "mean_absolute_difference_in_changes_between_members_as_percent_of_their_mean_size": 14.9}}}, {"quantity": "the change of work function, in eV", "methods_and_checks": ["Plane-wave PAW DFT in VASP 6.6.1, at 0 K with no vibrations. rev-vdW-DF2 relaxed the structures, and r²SCAN+rVV10, optB88-vdW and BEEF-vdW are single points on those. Each member's value is that of its density nearest to close packing, of up to three, leaving out any so crowded that a sparser layer is over 0.1 eV lower per molecule and lower even per area, and if possible any with an unbound molecule. Its note gives that density, which also moves its values. These calculations missed our marks against measured monolayers, as their changes of work function are off by 69 to 87%, mostly too negative, and their energies are unchecked. A second, harder search of 55 random layers found a packing over 0.1 eV lower for 3 of them, by up to 0.3 eV (16%). It moved their changes of work function, which depend strongly on the packing, by about 0.14 eV (12%) on average, and by up to 1.6 eV."], "members": [{"member": "bare Ag(111)", "note": "At 4.63 molecules per nm².", "rev-vdW-DF2": -1.5, "r²SCAN+rVV10": -1.48, "optB88-vdW": -1.47, "BEEF-vdW": -1.32}, {"member": "bare Al(111)", "note": "At 4.15 molecules per nm². This slab is thin: in single points with six more planes, three layers bound 0.05 to 0.14 eV (3 to 4%) more weakly, and their changes of work function were up to 0.1 eV (8%) more negative.", "rev-vdW-DF2": -0.82, "r²SCAN+rVV10": -0.94, "optB88-vdW": -0.78, "BEEF-vdW": -0.78}, {"member": "bare Au(111)", "note": "At 4.58 molecules per nm².", "rev-vdW-DF2": -2.05, "r²SCAN+rVV10": -2.0, "optB88-vdW": -2.01, "BEEF-vdW": -1.85}, {"member": "bare Co(0001)", "note": "At 4.76 molecules per nm².", "rev-vdW-DF2": -1.39, "r²SCAN+rVV10": -1.39, "optB88-vdW": -1.32, "BEEF-vdW": -1.16}, {"member": "bare Cu(100)", "note": "At 4.51 molecules per nm².", "rev-vdW-DF2": -1.59, "r²SCAN+rVV10": -1.63, "optB88-vdW": -1.57, "BEEF-vdW": -1.44}, {"member": "bare Cu(111)", "note": "At 4.55 molecules per nm².", "rev-vdW-DF2": -1.8, "r²SCAN+rVV10": -1.88, "optB88-vdW": -1.72, "BEEF-vdW": -1.64}, {"member": "bare Ir(111)", "note": "At 4.49 molecules per nm². ", "rev-vdW-DF2": -2.48, "r²SCAN+rVV10": -2.51, "optB88-vdW": -2.43, "BEEF-vdW": -2.32}, {"member": "bare Mo(110)", "note": "At 4.77 molecules per nm².", "rev-vdW-DF2": -0.77, "r²SCAN+rVV10": -0.76, "optB88-vdW": -0.72, "BEEF-vdW": -0.61}, {"member": "bare Ni(111)", "note": "At 4.81 molecules per nm².", "rev-vdW-DF2": -1.45, "r²SCAN+rVV10": -1.16, "optB88-vdW": -1.41, "BEEF-vdW": -1.25}, {"member": "bare NiAl(110)", "note": "At 4.33 molecules per nm².", "rev-vdW-DF2": -1.6, "r²SCAN+rVV10": -1.74, "optB88-vdW": -1.55, "BEEF-vdW": -1.52}, {"member": "bare Pt(111)", "note": "At 4.28 molecules per nm².", "rev-vdW-DF2": -2.58, "r²SCAN+rVV10": -2.61, "optB88-vdW": -2.52, "BEEF-vdW": -2.41}, {"member": "bare Rh(111)", "note": "At 4.60 molecules per nm².", "rev-vdW-DF2": -1.61, "r²SCAN+rVV10": -1.53, "optB88-vdW": -1.58, "BEEF-vdW": -1.43}, {"member": "bare Ru(0001)", "note": "At 4.54 molecules per nm².", "rev-vdW-DF2": -1.28, "r²SCAN+rVV10": -1.26, "optB88-vdW": -1.24, "BEEF-vdW": -1.11}, {"member": "bare RuAl(110)", "note": "At 3.99 molecules per nm².", "rev-vdW-DF2": -1.2, "r²SCAN+rVV10": -1.24, "optB88-vdW": -1.15, "BEEF-vdW": -1.08}, {"member": "bare Ta(110)", "note": "At 4.35 molecules per nm².", "rev-vdW-DF2": -0.8, "r²SCAN+rVV10": -0.89, "optB88-vdW": -0.75, "BEEF-vdW": -0.7}, {"member": "bare TiN(100)", "note": "At 4.48 molecules per nm².", "rev-vdW-DF2": 0.84, "r²SCAN+rVV10": 1.05, "optB88-vdW": 0.88, "BEEF-vdW": 1.0}, {"member": "bare W(110)", "note": "At 4.72 molecules per nm².", "rev-vdW-DF2": -1.06, "r²SCAN+rVV10": -1.16, "optB88-vdW": -1.01, "BEEF-vdW": -0.97}], "agreement": {"margin": 0.3, "all methods": {"on_each_member's_sign": {"agree": 17, "disagree": 0}, "on_each_pair's_order": {"agree": 92, "disagree": 0, "too_close_to_tell": 44}}, "r²SCAN+rVV10 against rev-vdW-DF2": {"on_each_member's_sign": {"agree": 17, "disagree": 0}, "on_each_pair's_order": {"agree": 92, "disagree": 0, "too_close_to_tell": 44}, "mean_difference": 0.000588, "mean_absolute_difference_as_percent_of_the_mean_size": 5.4, "mean_absolute_difference_in_changes_between_members_as_percent_of_their_mean_size": 14.8}, "optB88-vdW against rev-vdW-DF2": {"on_each_member's_sign": {"agree": 17, "disagree": 0}, "on_each_pair's_order": {"agree": 100, "disagree": 0, "too_close_to_tell": 36}, "mean_difference": 0.0465, "mean_absolute_difference_as_percent_of_the_mean_size": 3.2, "mean_absolute_difference_in_changes_between_members_as_percent_of_their_mean_size": 2.0}, "BEEF-vdW against rev-vdW-DF2": {"on_each_member's_sign": {"agree": 17, "disagree": 0}, "on_each_pair's_order": {"agree": 97, "disagree": 0, "too_close_to_tell": 39}, "mean_difference": 0.15, "mean_absolute_difference_as_percent_of_the_mean_size": 10.3, "mean_absolute_difference_in_changes_between_members_as_percent_of_their_mean_size": 6.7}}}]}